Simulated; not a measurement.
{"formula": "CaAu2Cl8", "space_group": "C2/c", "property": "orbital make-up of the electronic states", "method": {"name": "r²SCAN+rVV10, with Löwdin's projections of the states", "program": "our DFT code", "known_error": "In our tests on 61 crystals, our DFT code and VASP agreed within 0.05 eV on a centre and 1 point on a share nine times in ten, but another choice of orbitals often changes a share by 10 to 60% of itself, and typically moves a centre by 0.1 eV, or by 0.3 for an early metal's d and 0.7 for a metal's p."}, "notes": ["Our DFT code projects the states on free atoms' orbitals, made orthogonal by Löwdin's method, and our own script averages over energy, so counts and shares are approximate.", "A shell's centre is the mean energy of the middle 80% of its filled states, over all its element's atoms, and its marks are the means around their 10% and 90% points. Its count includes its share of the bonds, so a formally empty shell has one too.", "Energies are from the valence-band top, and states are counted down to −12 eV, or −17 for Cl 3p. A shell may have gaps between its marks, so its centre is a mean and needn't be a level. Weight in a distant band can pull a mark far out, and the centre too.", "The shares of the highest filled and the lowest empty state are means over any states that are degenerate with them. Those within 0.3 eV can differ, since a flatter band nearby can outweigh that state.", "The rest of the states lies in shells that aren't named, such as most elements' outer s, or in no orbital, as between the atoms. Most metals' empty p shells aren't projected on, so their neighbours' counts and shares take in part of that weight.", "The empty d shell of Ca is projected on for the shares, and not for the counts.", "The d shell of Ca is wide enough to take in part of the neighbours' states, so its weight in the filled states can be too high.", "These states are calculated without spin–orbit coupling, which would split Au 5d.", "The remaining notes are on the crystal's structure and ground state.", "In our tests on compounds of Rh, Ir, Pd, Pt or Au with oxygen or a halogen, the gap in r²SCAN+rVV10 was typically 30 to 50% narrower than HSE06's, which may itself be too wide."], "caution": "The crystal's structure or ground state is in some doubt; see the notes after the results.", "structure": {"cell": {"a": 17.189, "b": 7.448, "c": 12.256, "beta": 130.76}, "sites": [["Ca", "4e", 0, 0.2269, 0.25], ["Au", "8f", 0.2489, 0.0871, 0.3638], ["Cl", "8f", 0.1, 0.1893, 0.1465], ["Cl", "8f", 0.1033, 0.48, 0.9209], ["Cl", "8f", 0.1568, -0.0063, 0.4324], ["Cl", "8f", 0.1575, 0.3094, 0.6945]], "relaxed_in": "r²SCAN+rVV10", "starting_structure": "a guess, made by putting other elements into another crystal's structure, and relaxing or resizing it with learned potentials"}, "values": {"filled_shells": {"Au 5d": {"electrons_per_atom": 9.0, "centre_eV": -3.6, "lower_mark_eV": -5.3, "upper_mark_eV": -0.9}, "Cl 3p": {"electrons_per_atom": 5.4, "centre_eV": -1.73, "lower_mark_eV": -4.5, "upper_mark_eV": -0.2}}, "shares_within_0.3_eV_of_the_valence_band_top_percent": {"Cl 3p": 88, "Au 5d": 11, "the rest": 1}, "shares_within_0.3_eV_of_the_conduction_band_bottom_percent": {"Cl 3p": 62, "Au 5d": 32, "Ca 3d": 1, "the rest": 5}, "shares_of_the_highest_filled_state_percent": {"Cl 3p": 85, "Au 5d": 14, "the rest": 1}, "shares_of_the_lowest_empty_state_percent": {"Cl 3p": 60, "Au 5d": 33, "Ca 3d": 2, "the rest": 5}}, "ground_state": {"method": "r²SCAN+rVV10", "program": "our DFT code", "energy_above_hull_meV_per_atom": 0, "magnetic_order": "none"}, "notes_on_the_results": {"notes": ["The remaining notes are on the crystal's structure and ground state.", "Started from a learned potential's guess instead, DFT relaxes the crystal into another form, with space group C2/c and 25.87 Å³ per atom, which is 12 meV per atom lower, and which the energy above the hull doesn't count."]}, "run_times": {"this_property": ["Our DFT code, r²SCAN+rVV10 single point with density of states, 2 runs (22 atoms, 4×4×4 k-mesh, 9×9×9 k-mesh for the density of states): 3.0 min each on 16 vCPUs (Intel Xeon).", "Of these, the runs added for the analysis of the shells (methods run: r²SCAN+rVV10) used 48 vCPU-minutes.", "Of these, the runs added for the analysis of the band edges (methods run: r²SCAN+rVV10) used 49 vCPU-minutes.", "A calculation may also rest on runs that weren't added for it."]}}